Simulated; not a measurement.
{"formula": "K2Mn3Te4", "space_group": "Ibam", "property": "effective masses", "method": {"name": "r²SCAN+rVV10 without spin–orbit coupling or phonons, as the bare bands' conductivity masses, averaged over each edge's carriers at 300 K", "program": "The DFT code and BoltzTraP2 26.3.1"}, "notes": ["A carrier's mass is the harmonic mean over directions.", "The distance to the next band is the least at one k-point, among the states within 0.1 eV of the edge.", "Spin–orbit coupling on its heavy atoms can change the masses markedly.", "The moments are held in their order, which a real crystal may have lost at 300 K. Another order, even of nearly the same energy, can halve or double a heavy mass.", "Coordinates of k are in the reciprocal axes of the conventional cell.", "The remaining notes are on the crystal's structure and ground state.", "Without a U, the gap in r²SCAN+rVV10 of a compound with moments on an open d shell can be several times too narrow.", "r²SCAN+rVV10 can choose the wrong magnetic order, or give one to a crystal that really has none."], "caution": "Some of these results are doubtful; see the notes after them.", "structure": {"cell": {"a": 6.219, "b": 12.348, "c": 14.727}, "sites": [["K", "8j", 0.2433, 0.3737, 0], ["Mn", "4a", 0, 0, 0.25], ["Mn", "8g", 0, 0.2544, 0.25], ["Te", "16k", 0.2408, 0.1273, 0.1397]], "relaxed_in": "r²SCAN+rVV10", "starting_structure": "a guess, made by putting other elements into another crystal's structure, and relaxing or resizing it with learned potentials"}, "values": {"electron_mass_mₑ": 3.2, "electron_masses_by_direction_mₑ": {"along a": 1.9, "along c": 4.3, "along b": 5.0}, "electron_density_of_states_mass_mₑ": 3.1, "effective_density_of_conduction_states_at_300_K_per_cm3": 1.4e+20, "conduction_bottom_at": "zone-boundary point k = (0, 0, 1)", "distance_to_the_next_conduction_band_of_its_spin_eV": 0.0, "hole_mass_mₑ": 1.7, "hole_masses_by_direction_mₑ": {"along c": 1.2, "along b": 2.3, "along a": 2.4}, "hole_density_of_states_mass_mₑ": 4.2, "effective_density_of_valence_states_at_300_K_per_cm3": 2.2e+20, "valence_top_at": "near k = (0, 0.4, 0)", "distance_to_the_next_valence_band_of_its_spin_eV": 0.0}, "ground_state": {"method": "r²SCAN+rVV10", "program": "dft", "energy_above_hull_meV_per_atom": 0, "magnetic_order": "antiferromagnetic"}, "notes_on_the_results": {"on_the_method": {"known_error": "We have no test on magnets or on bands as narrow as its electrons', whose masses depend strongly on the functional, and whose real carriers often hop as small polarons."}}, "run_times": {"this_property": ["r²SCAN+rVV10 single point with band energies, 7 runs (18 atoms, 81 k-points, spin-polarised): from 55 s (bands at 23 k-points) to 6.9 min (bands at 320 k-points) on 16 vCPUs (Intel Xeon), summing to 22 min.", "BoltzTraP2, band interpolation and Boltzmann transport (18 atoms, 18 bands, 481 irreducible k-points): 17 s on 4 vCPUs (Intel Xeon).", "Together these used 6.0 vCPU-hours."]}}